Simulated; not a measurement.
{"property": "local vibrational modes of a defect", "host": "α-Al₂O₃", "formula": "Al2O3", "defect": "Si on a site of Al paired with a vacancy of Al", "symbol": "Si_Al–v_Al", "charge": "-2", "space_group_of_the_host": "R-3c", "series": ["Local modes of Si on a site of Al paired with another defect, in α-Al₂O₃", "Local modes of Si_Al–v_Al in α-Al₂O₃, by charge", "Local modes of Si_Al–v_Al(-2) across hosts"], "method": "Every value is calculated by DFT, and not measured, in the plane-wave PAW program VASP 6.6.1, and is in the meta-GGA r²SCAN unless it's under another method's name. The cell has 80 sites, on the lattice of r²SCAN in our DFT code, with one mean-value k-point, a cutoff of 500 eV and the PAW files Al, O_GW_new and Si. Its charge has a uniform background, and its forces no correction for that. Each run began with a rough one in PBEsol, from neutral atoms, whose mismatch in charge can set off a BRMIX warning there. The form and spin that it starts from were the lowest at this charge in HSE06, in a search of many sites, shapes and spins in our DFT code, on an earlier build, in which this charge is stable for some Fermi levels. That leaves out states whose carrier spreads into the host's bands. Such a search misses a lower form in about 4% of cases. r²SCAN relaxed that start, and moved the light atom (Si#1) by ±0.02 Å along three axes. The other force constants began as the perfect supercell's in r²SCAN, with guessed springs for new bonds. Those that a local mode needs were then calculated, by further moves along it, until at least 95% of it lay along calculated moves. That analysis is by our own code. To compare methods, the screened hybrid HSE06 and the GGAs PBEsol and RPBE were each set to relax the defect in that cell, and to move one light atom there along its stiffest axis. All keep that one lattice. Each method's own would change its values. There is no dispersion term, spin–orbit coupling, temperature or zero-point expansion of the lattice.", "lab_check": "For modes of heavier atoms, r²SCAN passed a check against 45 measured lines in semiconductors, with none in an oxide. It found no mode for one. Its harmonic values of the rest were 2.0% off on average and 9% at worst, and its changes between defects in one host were 8% off, with the right sign in 269 of the 270 that were over 3%. HSE06 was about 2% off, and PBEsol and RPBE 3 to 4% too low. Over both H and heavier atoms, 45 isotope shifts were 4.6% off. Most of the measured lines were read in abstracts, reviews and tables, and no mode in a gap of the host's bands was among them.", "known_error": "In 95 defects in oxides, nitrides and other crystals with wide gaps, a cell of about twice this size changed local modes by 0.5% on average and 2.6% at most, but for one that relaxed otherwise. A 2×2×2 k-mesh changed those of about 120 defects by 0.2% on average and 3% at most. Harder PAW files at 950 eV changed 115 defects' modes by 0.5% on average and 7% at most. Moving every atom changed three defects' by at most 0.2%. A mode near a band's edge can count as local in one cell and not in another, and one can be missed if it's weakly localised, above all in a gap, or if it lies mostly on a displaced neighbour. Under 1,000 cm⁻¹ HSE06's values, which come from its forces, are now and then rough. ", "definitions": "A local mode here lies outside the perfect crystal's phonon bands (over 1% above their top, or in a gap and 2.5% clear of them), and has at least 30% of its kinetic energy on the light atoms and their neighbours. The defect's other atoms may have modes of their own, which are given apart, and only where they were calculated and lie over 2% above the bands. The point group is that of the atoms within about 3 Å of the defect, to 0.05 Å. Modes that it makes degenerate are given as one, at their mean, since the cell's shape and its k-points can split them, and can lower the point group too. Wavenumbers are harmonic unless they're called anharmonic, and are for each element's commonest isotope. Whether a mode shows in infrared absorption or Raman scattering isn't calculated. A light atom's force constants and own wavenumbers are with every other atom held, along its three principal axes, and aren't lines of a spectrum. Its quartiles are those of the wavenumbers among which its kinetic energy along that axis is shared once all atoms move. Inside the host's bands these are rough, since they rest mostly on the perfect crystal's force constants, and are no sharp lines. A small v is a vacancy.", "structure_in_r²SCAN": {"shape": "One Al lies between the sites, with 6 O at 1.91 to 1.92 Å. One Si lies on a 6-fold site of Al, with 6 O at 1.77 to 1.87 Å. A 6-fold site of Al is empty, 1.92 Å from the Al and 6.32 Å from the Si. A 6-fold site of Al is empty, 1.93 Å from the Al and 2.47 Å from the Si. The two empty sites are 3.85 Å apart. Those two atoms are 4.41 Å apart.", "point_group": "C3", "atoms_Å": {"Si#1": "0.000 0.000 0.000", "O#2": "0.726 -1.275 -0.991", "O#3": "-1.469 0.010 -0.991", "O#4": "0.743 1.267 -0.991", "O#5": "-0.701 1.414 0.998", "O#6": "-0.873 -1.316 0.998", "O#7": "1.578 -0.100 0.998", "Al#8": "0.001 0.000 -4.407"}, "largest_force_left_eV/Å": 0.006}, "electrons_in_r²SCAN": {"net_spin_μB": 0, "least_gap_within_one_spin_at_the_k_point_eV": 7.48, "energies_of_other_net_spins_above_it_unrelaxed_eV": {"2 μB": 7.69}}, "top_of_the_host's_phonon_bands_in_r²SCAN": "877 cm⁻¹, from the force constants of a perfect cell of 190 sites. Those lack the long-range field of the longest longitudinal optical waves, which may lie higher, or in a gap. Without that field a gap among the optical bands can also close, and a mode in it then isn't listed.", "local_modes": "In r²SCAN none was found about Si#1, whose motion is shared among the host's own modes, or only weakly localised.", "light_atoms_in_r²SCAN": [{"atom": "Si#1", "neighbours_Å": {"O#2": 1.771, "O#4": 1.772, "O#3": 1.772, "O#5": 1.867, "O#6": 1.868, "O#7": 1.869}, "principal_axes": [{"axis": "0.15 -0.99 -0.01", "force_constant_eV/Å²": 28.8, "own_wavenumber_cm⁻¹": 529, "quartiles_cm⁻¹": [340, 520, 620]}, {"axis": "0.99 0.15 -0.01", "force_constant_eV/Å²": 28.7, "own_wavenumber_cm⁻¹": 528, "quartiles_cm⁻¹": [340, 520, 620]}, {"axis": "-0.01 0.01 -1.00", "force_constant_eV/Å²": 22.8, "own_wavenumber_cm⁻¹": 471, "quartiles_cm⁻¹": [290, 430, 540]}]}], "own_wavenumber_of_Si#1_along_its_stiffest_axis": {"by_method_cm⁻¹": {"r²SCAN": 529, "HSE06": 533, "PBEsol": 525, "RPBE": 525}, "methods'_range_as_%_of_their_mean": 1.5}, "bonds_by_method_Å": {"mean from Si#1 to O#2, O#4 and O#3": {"r²SCAN": 1.772, "HSE06": 1.77, "PBEsol": 1.775, "RPBE": 1.776}}, "host_crystal": {"primitive_cell_Å": ["-4.7596 0.0000 0.0000", "2.3798 -4.1219 0.0000", "-2.3798 1.3740 4.3321"], "supercell_matrices": {"80 sites": [[-2, -2, 0], [-2, 0, 0], [0, 0, -2]]}}, "run_times": ["r²SCAN relaxation, force constants and local modes, in VASP, in the small cell (79 atoms): 745 s on 16 vCPUs (AMD EPYC).", "HSE06 relaxation and displacements, in VASP, in the small cell (79 atoms): 1,081 s on 16 vCPUs (Intel Xeon).", "PBEsol relaxation and displacements, in VASP, in the small cell (79 atoms): 125 s on 16 vCPUs (AMD EPYC).", "RPBE relaxation and displacements, in VASP, in the small cell (79 atoms): 213 s on 16 vCPUs (AMD EPYC).", "r²SCAN single point at another spin, in VASP, in the small cell (79 atoms): 127 s on 16 vCPUs (AMD EPYC)."]}